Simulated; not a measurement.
{"material": "Pmc2₁ InGaN₂(010) [wurtzite (10-10)] on P2/c GdTaO₄(001)", "family": "junctions of semiconductors and insulators", "design": {"substrate": "GdTaO4", "film": "InGaN2", "fit": 1}, "method": "One abrupt interface between two stoichiometric slabs in vacuum, at 0 K, with the film strained to the substrate. Indices are on the axes of each space group's standard setting. Each crystal was relaxed beforehand in r²SCAN+rVV10 in VASP. The learned potential PET-MAD ranked its faces and endings, and with D3 chose the arrangement, and but for magnetic metals and some other magnets set the film's thinning and inner displacements and each slab's far face, which DFT holds as they are. r²SCAN+rVV10 in our DFT code (PAW, 480 eV, dipole correction) relaxed up to 6 Å on each side of the interface, and the same atoms of each slab alone, for up to three pairs of endings. The values are those of the pair with the highest work of separation less the cost of its two cuts, which is the potential's less what the bare slabs gain in DFT. Band edges are those of the unstrained bulk crystals in HSE06, plus any spin–orbit shift from r²SCAN in VASP, lined up by the atoms' potentials in each slab's middle, and followed to the interface along any field there.", "check_against_measurements": {"summary": "The valence offsets were compared with published measurements on 103 pairs, whatever face was measured, and the conduction offsets on 40, many of them derived from measured gaps. They were 0.91 and 0.93 eV off (root mean square). Half of the valence offsets were within 0.38 eV, but 19 missed by over 1 eV, and the worst by 3.9 eV. Sorted afterwards, those with a face that is said to be made neutral by a partly filled plane, or with a warning of a field, did no better than predicting no change, and those with a gap of over 6 eV were about 1.2 eV off. The work and the dipole are unchecked. About a fifth of the library was added after this comparison: most of its magnets, ordered alloys and semimetals, every crystal of over 24 atoms, and those with Pr, Nd or a noble gas.", "properties": {"valence offset": {"bar": "missed, with a mean error in a change of 0.92 eV, against a bar of 0.35 and 1.76 for predicting no change", "least_change_taken_as_resolved": "0.95 eV"}, "conduction offset": {"bar": "missed, with a mean error in a change of 0.70 eV, against a bar of 0.35 and 1.42 for predicting no change", "least_change_taken_as_resolved": "0.95 eV"}}}, "known_limit": "Where our DFT code holds a lanthanide's 4f shell in the core, it uses pslibrary's PAW files with an added f projector. That projector was set by agreement with VASP, so a repeat in VASP isn't wholly independent.", "warnings": ["Under this face, InGaN₂'s ordered cell has planes with unlike shares of In and Ga, where a random alloy's are alike. So its bare levels and the values belong to this ordering and ending, and needn't be the alloy's.", "The 4f electrons of Gd are held in the core, as for a trivalent atom, by pslibrary's PAW files with an added f projector that was set by agreement with VASP.", "InGaN₂ is a small ordered cell, which stands for a crystal whose mixed atoms are usually disordered. Its gap and band edges may differ from a random one's by a few tenths of an eV.", "Nothing tests how far the two crystals would react in time, or whether this interface could be grown. Other faces, endings or oxygen contents can give very different values."], "caution": "Some of these results are doubtful; see the notes after them.", "substrate": {"formula": "GdTaO4", "space_group": "P2/c", "lattice_lengths_A": [5.141, 5.462, 5.326], "face": "(001)", "cells_in_the_ending": 1, "outer_planes_before_relaxing": "O, O at 0.5 Å, GdTa at 1.3 Å, O at 2.1 Å (the cut goes through a plane of O₂, and leaves it partly filled, with O)", "on_the_relaxed_bare_face": "each element's outermost atom lies at a depth of 0.0 Å for O, 1.1 Å for Gd and 1.1 Å for Ta", "hse06_gap_eV": 5.6, "r2scan_rvv10_gap_without_spin_orbit_coupling_eV": 4.54, "spin_orbit_coupling_included": true, "bare_ionisation_energy_eV": 8.46, "bare_electron_affinity_eV": 2.85}, "film": {"formula": "InGaN2", "space_group": "Pmc2_1", "lattice_lengths_A": [3.341, 5.848, 5.45], "face": "(010)", "cells_in_the_ending": 1, "outer_planes_before_relaxing": "InN, GaN at 1.0 Å, GaN at 2.8 Å", "on_the_relaxed_bare_face": "each element's outermost atom lies at a depth of 0.0 Å for N, 0.1 Å for In and 0.8 Å for Ga", "note": "The lattice lengths are the unstrained crystal's, and the bare levels the strained film's.", "hse06_gap_eV": 1.59, "r2scan_rvv10_gap_without_spin_orbit_coupling_eV": 0.82, "spin_orbit_coupling_included": true, "bare_ionisation_energy_eV": 5.81, "bare_electron_affinity_eV": 4.22}, "fit": "3 cells of InGaN₂(010) on 2 of GdTaO₄(001), with [001] along [010], in 56.2 Å² and 180 atoms; the film is strained by +2.6% and +0.2% in the plane and −1.1% along its normal", "values": {"valence_offset_eV": 2.5, "conduction_offset_eV": -1.5, "work_of_separation_J_per_m2": 1.5, "shortest_distance_across_A": 2.14, "interface_dipole_eV": -0.14, "alignment": "straddling (type I), with the lower conduction edge in InGaN₂ and the higher valence edge in InGaN₂"}, "standard_errors": {}, "definitions": {"valence_offset_eV": "The film's valence edge less the substrate's.", "conduction_offset_eV": "The film's conduction edge less the substrate's.", "work_of_separation_J_per_m2": "The energy to part the interface into two relaxed slabs, with the film still strained.", "shortest_distance_across_A": "The shortest distance between an atom of the substrate and one of the film.", "interface_dipole_eV": "How far joining raises the film's levels against the substrate's, from where a common vacuum level puts them."}, "search": ["the learned potential PET-MAD, with D3's dispersion, relaxed 32 placings of 2 pairs of endings, and has a work of separation of 1.49 J/m² for this one", "GdTaO₄ ends, before relaxing and in one cell of its face, in O, O at 0.5 Å, GdTa at 1.3 Å, O at 2.1 Å (the cut goes through a plane of O₂, and leaves it partly filled, with O)", "InGaN₂ ends, before relaxing and in one cell of its face, in InN, GaN at 1.0 Å, GaN at 2.8 Å", "InGaN₂'s indices are on its ordered cell's axes, and its (010) is the (10-10) face of its parent wurtzite", "the potential has no spin, and was given Y in place of Gd"], "other_endings": ["in the same DFT with InGaN₂ ending in GaN, InN at 1.0 Å, which ranks 0.06 J/m² behind: valence offset +2.47 eV, conduction offset −1.54 eV, dipole +0.49 eV and work of separation 1.48 J/m², with a bare ionisation energy of 6.48 eV for InGaN₂ and Ga–O nearest across (its joined cell's furthest atom, of O, moved 0.85 Å)"], "bonding": "shortest distance across 2.14 Å (In–O, the film's atom first); contacts within 1.17 times their covalent radii and 0.7 Å of both atoms' shortest: In–O 5.3 per nm² at 2.14–2.24 Å, N–Gd 5.3 per nm² at 2.35–2.73 Å, Ga–Gd 1.8 per nm² at 3.05 Å", "structure": {"cell_A": [[0.0, 5.462, 0.0], [-10.282, 0.0, 0.0], [0.0, 0.0, 53.76]], "symbols": "O O Gd Ta O O O O Gd Ta O O O O Gd Ta O O O O Gd Ta O O O O Gd Ta O O O O Gd Ta O O O O Gd Ta O O O O Gd Ta O O O O Gd Ta O O O O Gd Ta O O O O Gd Ta O O O O Gd Ta O O O O Gd Ta O O O O Gd Ta O O In N Ga N N Ga N In In N Ga N N Ga N In In N Ga N N Ga N In In N Ga N N Ga N In In N Ga N N Ga N In In N Ga N N Ga N In In N Ga N N Ga N In In N Ga N N Ga N In In N Ga N N Ga N In In N Ga N N Ga N In In N Ga N N Ga N In In N Ga N N Ga N In", "substrate_atoms": 84, "positions_from_the_learned_potential_A": [[-4.89, 2.74, 6.62], [-1.77, 5.14, 6.8], [-3.26, 1.29, 7.72], [-0.66, 3.94, 7.66], [-4.47, 5.08, 8.41], [-1.98, 2.97, 8.75], [-4.65, 2.45, 9.22], [-2.05, 0.41, 9.48], [-3.45, 4.16, 10.3], [-0.86, 1.62, 10.31], [-4.85, 0.4, 11.11], [-2.21, 2.41, 11.52], [-4.97, 3.02, 11.73], [-2.36, 5.01, 12.15], [-3.75, 1.28, 12.93], [-1.18, 3.79, 12.93], [-5.14, 5.01, 13.71], [-2.51, 3.07, 14.21], [-0.15, 2.39, 14.3], [-2.67, 0.46, 14.79], [-4.06, 4.18, 15.58], [-1.49, 1.68, 15.58], [-0.31, 0.46, 16.36], [-2.82, 2.39, 16.85], [-0.46, 3.07, 16.94], [-2.98, 5.01, 17.44], [-4.37, 1.28, 18.22], [-1.8, 3.79, 18.22], [-0.62, 5.01, 19.0], [-3.13, 3.03, 19.41], [-0.75, 2.34, 19.71], [-3.26, 0.55, 20.19], [-4.61, 4.2, 20.71], [-2.01, 1.64, 21.07], [-0.89, 0.12, 21.65], [-3.02, 3.13, 21.96], [-0.63, 2.89, 22.35], [-2.81, 0.69, 22.89], [-4.3, 2.04, 23.8], [-1.85, 4.43, 23.11], [-0.41, 4.51, 24.3], [-3.16, 3.95, 24.4], [-10.03, 2.74, 6.62], [-6.91, 5.14, 6.8], [-8.4, 1.29, 7.72], [-5.8, 3.94, 7.66], [-9.62, 5.08, 8.41], [-7.12, 2.97, 8.75], [-9.79, 2.45, 9.22], [-7.19, 0.41, 9.48], [-8.59, 4.16, 10.3], [-6.0, 1.62, 10.31], [-9.99, 0.4, 11.11], [-7.35, 2.41, 11.52], [-10.11, 3.02, 11.73], [-7.5, 5.01, 12.15], [-8.89, 1.28, 12.93], [-6.32, 3.79, 12.93], [-10.28, 5.01, 13.71], [-7.65, 3.07, 14.21], [-5.29, 2.39, 14.3], [-7.81, 0.46, 14.79], [-9.2, 4.18, 15.58], [-6.63, 1.68, 15.58], [-5.45, 0.46, 16.36], [-7.96, 2.39, 16.85], [-5.6, 3.07, 16.94], [-8.12, 5.01, 17.44], [-9.51, 1.28, 18.22], [-6.94, 3.79, 18.22], [-5.76, 5.01, 19.0], [-8.29, 3.01, 19.41], [-5.91, 2.45, 19.75], [-8.46, 0.58, 20.18], [-9.77, 4.15, 20.72], [-7.32, 1.79, 21.04], [-5.97, 0.44, 21.56], [-8.12, 3.38, 21.97], [-5.69, 3.33, 22.54], [-8.06, 0.94, 22.81], [-9.31, 2.48, 24.07], [-6.82, 4.85, 23.12], [-5.58, 0.14, 24.26], [-7.91, 4.14, 24.49], [-4.0, 2.52, 46.94], [-4.0, 4.56, 47.14], [-5.71, 5.07, 46.35], [-5.71, 1.55, 46.18], [-5.71, 4.28, 44.49], [-5.71, 2.35, 44.35], [-4.0, 1.77, 43.53], [-4.0, 5.04, 43.47], [-4.0, 2.33, 41.44], [-4.0, 4.51, 41.37], [-5.71, 5.07, 40.49], [-5.71, 1.56, 40.41], [-5.71, 4.29, 38.71], [-5.71, 2.34, 38.63], [-4.0, 1.78, 37.75], [-4.0, 5.06, 37.68], [-4.0, 2.33, 35.65], [-4.0, 4.51, 35.58], [-5.71, 5.07, 34.7], [-5.71, 1.56, 34.62], [-5.71, 4.29, 32.92], [-5.71, 2.34, 32.84], [-4.0, 1.78, 31.96], [-4.0, 5.06, 31.89], [-3.99, 2.31, 29.82], [-3.99, 4.5, 29.81], [-5.69, 5.04, 28.94], [-5.71, 1.53, 28.8], [-5.69, 4.24, 27.15], [-5.77, 2.29, 26.97], [-3.99, 1.75, 26.08], [-4.01, 5.06, 26.13], [-7.43, 2.52, 46.94], [-7.43, 4.56, 47.14], [-9.14, 5.07, 46.35], [-9.14, 1.55, 46.18], [-9.14, 4.28, 44.49], [-9.14, 2.35, 44.35], [-7.43, 1.77, 43.53], [-7.43, 5.04, 43.47], [-7.43, 2.33, 41.44], [-7.43, 4.51, 41.37], [-9.14, 5.07, 40.49], [-9.14, 1.56, 40.41], [-9.14, 4.29, 38.71], [-9.14, 2.34, 38.63], [-7.43, 1.78, 37.75], [-7.43, 5.06, 37.68], [-7.43, 2.33, 35.65], [-7.43, 4.51, 35.58], [-9.14, 5.07, 34.7], [-9.14, 1.56, 34.62], [-9.14, 4.29, 32.92], [-9.14, 2.34, 32.84], [-7.43, 1.78, 31.96], [-7.43, 5.06, 31.89], [-7.4, 2.32, 29.87], [-7.41, 4.5, 29.82], [-9.15, 5.06, 29.02], [-9.15, 1.54, 28.92], [-9.16, 4.28, 27.27], [-9.13, 2.34, 27.14], [-7.53, 1.78, 26.15], [-7.44, 5.14, 26.34], [-0.57, 2.52, 46.94], [-0.57, 4.56, 47.14], [-2.29, 5.07, 46.35], [-2.29, 1.55, 46.18], [-2.29, 4.28, 44.49], [-2.29, 2.35, 44.35], [-0.57, 1.77, 43.53], [-0.57, 5.04, 43.47], [-0.57, 2.33, 41.44], [-0.57, 4.51, 41.37], [-2.29, 5.07, 40.49], [-2.29, 1.56, 40.41], [-2.29, 4.29, 38.71], [-2.29, 2.34, 38.63], [-0.57, 1.78, 37.75], [-0.57, 5.06, 37.68], [-0.57, 2.33, 35.65], [-0.57, 4.51, 35.58], [-2.29, 5.07, 34.7], [-2.29, 1.56, 34.62], [-2.29, 4.29, 32.92], [-2.29, 2.34, 32.84], [-0.57, 1.78, 31.96], [-0.57, 5.06, 31.89], [-0.6, 2.33, 29.87], [-0.6, 4.51, 29.83], [-2.3, 5.07, 28.94], [-2.27, 1.56, 28.76], [-2.28, 4.29, 27.17], [-2.25, 2.35, 26.91], [-0.45, 1.85, 26.03], [-0.55, 5.19, 26.32]], "relaxed_positions_A": [[-4.89, 2.74, 6.62], [-1.77, 5.14, 6.8], [-3.26, 1.29, 7.72], [-0.66, 3.94, 7.66], [-4.47, 5.08, 8.41], [-1.98, 2.97, 8.75], [-4.65, 2.45, 9.22], [-2.05, 0.41, 9.48], [-3.45, 4.16, 10.3], [-0.86, 1.62, 10.31], [-4.85, 0.4, 11.11], [-2.21, 2.41, 11.52], [-4.97, 3.02, 11.73], [-2.36, 5.01, 12.15], [-3.75, 1.28, 12.93], [-1.18, 3.79, 12.93], [-5.14, 5.01, 13.71], [-2.51, 3.07, 14.21], [-0.15, 2.39, 14.3], [-2.67, 0.46, 14.79], [-4.06, 4.18, 15.58], [-1.49, 1.68, 15.58], [-0.31, 0.46, 16.36], [-2.82, 2.39, 16.85], [-0.46, 3.07, 16.94], [-2.98, 5.01, 17.44], [-4.37, 1.28, 18.22], [-1.8, 3.79, 18.22], [-0.62, 5.01, 19.0], [-3.14, 3.07, 19.38], [-0.76, 2.35, 19.73], [-3.23, 0.57, 20.18], [-4.58, 4.21, 20.75], [-1.98, 1.61, 21.11], [-0.86, 0.13, 21.7], [-3.0, 3.09, 21.99], [-0.62, 2.87, 22.4], [-2.85, 0.63, 22.88], [-4.32, 2.0, 23.83], [-1.84, 4.39, 23.16], [-0.41, 4.52, 24.35], [-3.14, 3.94, 24.44], [-10.03, 2.74, 6.62], [-6.91, 5.14, 6.8], [-8.4, 1.29, 7.72], [-5.8, 3.94, 7.66], [-9.62, 5.08, 8.41], [-7.12, 2.97, 8.75], [-9.79, 2.45, 9.22], [-7.19, 0.41, 9.48], [-8.59, 4.16, 10.3], [-6.0, 1.62, 10.31], [-9.99, 0.4, 11.11], [-7.35, 2.41, 11.52], [-10.11, 3.02, 11.73], [-7.5, 5.01, 12.15], [-8.89, 1.28, 12.93], [-6.32, 3.79, 12.93], [-10.28, 5.01, 13.71], [-7.65, 3.07, 14.21], [-5.29, 2.39, 14.3], [-7.81, 0.46, 14.79], [-9.2, 4.18, 15.58], [-6.63, 1.68, 15.58], [-5.45, 0.46, 16.36], [-7.96, 2.39, 16.85], [-5.6, 3.07, 16.94], [-8.12, 5.01, 17.44], [-9.51, 1.28, 18.22], [-6.94, 3.79, 18.22], [-5.76, 5.01, 19.0], [-8.29, 3.01, 19.4], [-5.91, 2.45, 19.74], [-8.43, 0.57, 20.18], [-9.76, 4.13, 20.76], [-7.31, 1.78, 21.05], [-5.93, 0.48, 21.62], [-8.07, 3.35, 21.98], [-5.66, 3.35, 22.57], [-8.07, 0.91, 22.81], [-9.29, 2.41, 24.16], [-6.81, 4.84, 23.16], [-5.59, 0.1, 24.34], [-7.9, 4.13, 24.52], [-4.02, 2.5, 47.0], [-4.02, 4.54, 47.2], [-5.73, 5.05, 46.42], [-5.73, 1.53, 46.24], [-5.73, 4.26, 44.56], [-5.73, 2.33, 44.41], [-4.02, 1.75, 43.59], [-4.02, 5.02, 43.54], [-4.02, 2.31, 41.5], [-4.02, 4.49, 41.43], [-5.73, 5.05, 40.55], [-5.73, 1.54, 40.47], [-5.73, 4.27, 38.77], [-5.73, 2.32, 38.69], [-4.02, 1.76, 37.81], [-4.02, 5.04, 37.74], [-4.02, 2.31, 35.72], [-4.02, 4.49, 35.64], [-5.73, 5.05, 34.77], [-5.73, 1.54, 34.68], [-5.73, 4.27, 32.98], [-5.73, 2.32, 32.9], [-4.02, 1.76, 32.03], [-4.02, 5.04, 31.95], [-4.01, 2.28, 29.88], [-4.02, 4.47, 29.86], [-5.71, 5.02, 28.99], [-5.74, 1.51, 28.85], [-5.72, 4.21, 27.2], [-5.79, 2.26, 27.02], [-4.02, 1.73, 26.14], [-4.03, 5.03, 26.19], [-7.45, 2.5, 47.0], [-7.45, 4.54, 47.2], [-9.16, 5.05, 46.42], [-9.16, 1.53, 46.24], [-9.16, 4.26, 44.56], [-9.16, 2.33, 44.41], [-7.45, 1.75, 43.59], [-7.45, 5.02, 43.54], [-7.45, 2.31, 41.5], [-7.45, 4.49, 41.43], [-9.16, 5.05, 40.55], [-9.16, 1.54, 40.47], [-9.16, 4.27, 38.77], [-9.16, 2.32, 38.69], [-7.45, 1.76, 37.81], [-7.45, 5.04, 37.74], [-7.45, 2.31, 35.72], [-7.45, 4.49, 35.64], [-9.16, 5.05, 34.77], [-9.16, 1.54, 34.68], [-9.16, 4.27, 32.98], [-9.16, 2.32, 32.9], [-7.45, 1.76, 32.03], [-7.45, 5.04, 31.95], [-7.42, 2.29, 29.93], [-7.43, 4.47, 29.87], [-9.17, 5.04, 29.08], [-9.17, 1.52, 28.98], [-9.18, 4.26, 27.32], [-9.16, 2.31, 27.21], [-7.57, 1.76, 26.18], [-7.46, 5.12, 26.39], [-0.59, 2.5, 47.0], [-0.59, 4.54, 47.2], [-2.3, 5.05, 46.42], [-2.31, 1.53, 46.24], [-2.31, 4.26, 44.56], [-2.31, 2.33, 44.41], [-0.59, 1.75, 43.59], [-0.59, 5.02, 43.54], [-0.59, 2.31, 41.5], [-0.59, 4.49, 41.43], [-2.31, 5.05, 40.55], [-2.31, 1.54, 40.47], [-2.31, 4.27, 38.77], [-2.31, 2.32, 38.69], [-0.59, 1.76, 37.81], [-0.59, 5.04, 37.74], [-0.59, 2.31, 35.72], [-0.59, 4.49, 35.64], [-2.31, 5.05, 34.77], [-2.31, 1.54, 34.68], [-2.31, 4.27, 32.98], [-2.31, 2.32, 32.9], [-0.59, 1.76, 32.03], [-0.59, 5.04, 31.95], [-0.63, 2.31, 29.93], [-0.62, 4.48, 29.88], [-2.32, 5.04, 29.0], [-2.3, 1.53, 28.82], [-2.3, 4.27, 27.22], [-2.28, 2.33, 26.98], [-0.48, 1.83, 26.1], [-0.58, 5.16, 26.38]], "largest_force_eV_per_A": 0.039}, "notes_on_the_results": {"warnings": ["GdTaO₄'s bare levels, and so the dipole, are those of its partly filled plane, and may be far from a real surface's. So may the line-up, where the crystals hardly bond.", "The joined cell has rearranged, moving an atom of Gd in GdTaO₄ by 1.6 Å, and another search could end elsewhere."]}, "run_times": ["structure search with the learned potential PET-MAD and D3 (180 atoms): 487 s on 16 vCPUs (AMD EPYC).", "r²SCAN+rVV10 potentials and edges of a bulk crystal in our DFT code (12 atoms): 5 s on 16 vCPUs (AMD EPYC).", "HSE06 band edges of a bulk crystal in our DFT code (12 atoms): 31 s on 16 vCPUs (AMD EPYC).", "r²SCAN+rVV10 potentials and edges of a bulk crystal in our DFT code (8 atoms): 4 s on 16 vCPUs (AMD EPYC).", "HSE06 band edges of a bulk crystal in our DFT code (8 atoms): 22 s on 16 vCPUs (AMD EPYC).", "r²SCAN+rVV10 relaxation of a slab in our DFT code, 4 runs (84 to 180 atoms): 243 to 4,059 s each on 16 vCPUs (Intel Xeon).", "r²SCAN+rVV10 single point of a slab in our DFT code, 3 runs (84 to 180 atoms): 105 to 675 s each on 16 vCPUs (Intel Xeon).", "r²SCAN+rVV10 relaxation of a slab in our DFT code, 2 runs (96 atoms): 144 to 183 s each on 16 vCPUs (Intel Xeon).", "r²SCAN+rVV10 single point of a slab in our DFT code, 2 runs (96 atoms): 43 to 100 s each on 16 vCPUs (Intel Xeon)."]}